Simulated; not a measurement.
{"formula": "Ba14Sn3As12", "space_group": "R3", "property": "orbital make-up of the electronic states", "method": {"name": "r²SCAN+rVV10, with Löwdin's projections of the states", "program": "our DFT code", "known_error": "In our tests on 61 crystals, our DFT code and VASP agreed within 0.05 eV on a centre and 1 point on a share nine times in ten, but another choice of orbitals often changes a share by 10 to 60% of itself, and typically moves a centre by 0.1 eV, or by 0.3 for an early metal's d and 0.7 for a metal's p."}, "notes": ["Our DFT code projects the states on free atoms' orbitals, made orthogonal by Löwdin's method, and our own script averages over energy, so counts and shares are approximate.", "A shell's centre is the mean energy of the middle 80% of its filled states, over all its element's atoms, and its marks are the means around their 10% and 90% points. Its count includes its share of the bonds, so a formally empty shell has one too.", "Energies are from the valence-band top, and states are counted down to −17 eV. A shell may have gaps between its marks, so its centre is a mean and needn't be a level. Weight in a distant band can pull a mark far out, and the centre too.", "The shares of the highest filled and the lowest empty state are means over any states that are degenerate with them. Those within 0.3 eV can differ, since a flatter band nearby can outweigh that state.", "The rest of the states lies in shells that aren't named, such as most elements' outer s, or in no orbital, as between the atoms. Most metals' empty p shells aren't projected on, so their neighbours' counts and shares take in part of that weight.", "The empty d shell of Ba is projected on for the shares, and not for the counts.", "The d shell of Ba is wide enough to take in part of the neighbours' states, so its weight in the filled states can be too high.", "These states are calculated without spin–orbit coupling, which would split Ba 5p and Sn 5p.", "The remaining notes are on the crystal's structure and ground state.", "The gap in r²SCAN+rVV10 is typically 20 to 30% too narrow, by our tests."], "structure": {"cell": {"a": 13.644, "c": 18.147}, "sites": [["Ba", "3a", 0, 0, 0], ["Ba", "3a", 0, 0, 0.2127], ["Ba", "9b", 0.04, 0.4406, 0.825], ["Ba", "9b", 0.0485, 0.5983, 0.0879], ["Ba", "9b", 0.0472, 0.5978, 0.5833], ["Ba", "9b", 0.0669, 0.2551, 0.6778], ["Sn", "3a", 0, 0, 0.3987], ["Sn", "3a", 0, 0, 0.5584], ["Sn", "3a", 0, 0, 0.7961], ["As", "9b", 0.1592, 0.7087, 0.7682], ["As", "9b", 0.1731, 0.4628, 0.5254], ["As", "9b", 0.1721, 0.7137, 0.2587], ["As", "9b", 0.1726, 0.4686, 0.0099]], "relaxed_in": "r²SCAN+rVV10", "starting_structure": "a guess, made by putting other elements into another crystal's structure, and relaxing or resizing it with learned potentials"}, "values": {"filled_shells": {"Ba 5p": {"electrons_per_atom": 6.0, "centre_eV": -13.21, "lower_mark_eV": -13.6, "upper_mark_eV": -12.6}, "Sn 5s": {"electrons_per_atom": 1.5, "centre_eV": -7.2, "lower_mark_eV": -10.6, "upper_mark_eV": -3.8}, "Sn 5p": {"electrons_per_atom": 2.5, "centre_eV": null, "lower_mark_eV": null, "upper_mark_eV": -1.0}, "As 4s": {"electrons_per_atom": 1.8, "centre_eV": -9.35, "lower_mark_eV": -10.9, "upper_mark_eV": -7.5}, "As 4p": {"electrons_per_atom": 4.7, "centre_eV": -1.18, "lower_mark_eV": -3.2, "upper_mark_eV": -0.3}}, "shares_within_0.3_eV_of_the_valence_band_top_percent": {"As 4p": 71, "Ba 5d": 17, "Sn 5p": 4, "Sn 5s": 2, "the rest": 5}, "shares_within_0.3_eV_of_the_conduction_band_bottom_percent": {"Ba 5d": 47, "As 4p": 23, "Sn 5s": 13, "Sn 5p": 6, "As 4s": 3, "the rest": 8}, "shares_of_the_highest_filled_state_percent": {"As 4p": 60, "Ba 5d": 19, "Sn 5p": 9, "Sn 5s": 7, "the rest": 4}, "shares_of_the_lowest_empty_state_percent": {"Ba 5d": 42, "As 4p": 29, "Sn 5s": 16, "As 4s": 3, "Sn 5p": 3, "the rest": 7}}, "ground_state": {"method": "r²SCAN+rVV10", "program": "our DFT code", "energy_above_hull_meV_per_atom": 0, "magnetic_order": "none"}, "notes_on_the_results": {"notes": ["Part of Sn 5p lies far down, among the s bands, which pull its lower mark down to −10.0 eV, and can pull its centre too, which comes out at −3.40 eV, so neither is given as a value.", "The highest energy at which Ba 5p holds most of the states is −12.77 eV, and the next band begins 2.05 eV above that."]}, "run_times": {"this_property": ["Our DFT code, r²SCAN+rVV10 single point with density of states, 2 runs (29 atoms, 3×3×3 k-mesh, 6×6×6 k-mesh for the density of states): 3.1 to 4.2 min each on 16 vCPUs (AMD EPYC).", "Of these, the runs added for the analysis of the shells (methods run: r²SCAN+rVV10) used 67 vCPU-minutes.", "Of these, the runs added for the analysis of the band edges (methods run: r²SCAN+rVV10) used 50 vCPU-minutes.", "A calculation may also rest on runs that weren't added for it."]}}